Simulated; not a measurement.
{"series": "Adsorption of the compounds M(NMe2)4 on Si(100)-(2×1), with one F on each dimer atom", "what_changes": "the central atom M", "about": "These values are gathered from the members' own records, and the series may have further members that aren't given here. A pair of members is compared in the methods that have both. The methods disagree on it if two put it in opposite orders, each by more than any stated margin, and it's otherwise too close to tell if one is within that margin. Signs are counted likewise. A percentage is null where the mean size is within the margin. Agreement between methods doesn't show that they're right.", "quantities": [{"quantity": "adsorption energy, in eV", "methods_and_checks": ["Plane-wave PAW DFT, with one adsorbate in a periodic slab's cell. A learned potential proposed the poses, r²SCAN+rVV10 relaxed the best, and the other functionals took its lowest structure, which they relaxed again on metals and left as it was elsewhere, so another form may be lower in them. Each value is for the lowest structure found in which the adsorbate stays whole, counted from the clean slab and the free adsorbate, and is negative for binding. A member that reacted in every start, or in effect in its lowest structure, is missing. Reactions weren't searched for and no barrier was calculated, so a member with no remark on a lower product may be only metastable too. Members can also differ in their cell, as each one's coverage shows, and unlike surfaces in their slab's thickness and in how fully they're ended."], "members": [{"member": "Ti(NMe2)4", "note": "0.8 per nm²; Ti bonded to the surface's F at 2.18 Å, with 1 Ti–N bond much stretched; the search also met a lower product of a reaction, at -1.77 eV in r²SCAN+rVV10; its class is unchecked against measurements; its own record has a doubt", "r²SCAN+rVV10": -1.33, "rev-vdW-DF2": -1.12, "RPBE-D3": -0.89, "HSE06-D3": -1.22, "ωB97M-V": -1.42}, {"member": "Zr(NMe2)4", "note": "0.8 per nm²; Zr bonded to the surface's F at 2.25 Å, with 1 Zr–N bond much stretched; the search also met a lower product of a reaction, at -2.72 eV in r²SCAN+rVV10; its class is unchecked against measurements; its own record has a doubt", "r²SCAN+rVV10": -1.67, "rev-vdW-DF2": -1.45, "RPBE-D3": -1.21, "HSE06-D3": -1.59, "ωB97M-V": -1.83}, {"member": "Sn(NMe2)4", "note": "0.8 per nm²; N bonded to the surface's Si at 1.91 Å; the search also met a lower product of a reaction, at -1.46 eV in r²SCAN+rVV10; its class is unchecked against measurements", "r²SCAN+rVV10": -1.14, "rev-vdW-DF2": -1.0, "RPBE-D3": -0.72, "HSE06-D3": -1.03, "ωB97M-V": -1.2}], "agreement": {"margin": 0.05, "all methods": {"on_each_member's_sign": {"agree": 3, "disagree": 0}, "on_each_pair's_order": {"agree": 3, "disagree": 0}}, "rev-vdW-DF2 against r²SCAN+rVV10": {"on_each_member's_sign": {"agree": 3, "disagree": 0}, "on_each_pair's_order": {"agree": 3, "disagree": 0}, "mean_difference": 0.19, "mean_absolute_difference_as_percent_of_the_mean_size": 13.8, "mean_absolute_difference_in_changes_between_members_as_percent_of_their_mean_size": 15.1}, "RPBE-D3 against r²SCAN+rVV10": {"on_each_member's_sign": {"agree": 3, "disagree": 0}, "on_each_pair's_order": {"agree": 3, "disagree": 0}, "mean_difference": 0.44, "mean_absolute_difference_as_percent_of_the_mean_size": 31.9, "mean_absolute_difference_in_changes_between_members_as_percent_of_their_mean_size": 7.5}, "HSE06-D3 against r²SCAN+rVV10": {"on_each_member's_sign": {"agree": 3, "disagree": 0}, "on_each_pair's_order": {"agree": 3, "disagree": 0}, "mean_difference": 0.1, "mean_absolute_difference_as_percent_of_the_mean_size": 7.2, "mean_absolute_difference_in_changes_between_members_as_percent_of_their_mean_size": 5.7}, "ωB97M-V against r²SCAN+rVV10": {"on_each_member's_sign": {"agree": 3, "disagree": 0}, "on_each_pair's_order": {"agree": 3, "disagree": 0}, "mean_difference": -0.103, "mean_absolute_difference_as_percent_of_the_mean_size": 7.5, "mean_absolute_difference_in_changes_between_members_as_percent_of_their_mean_size": 18.9}}}]}